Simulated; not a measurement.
{"formula": "FrGdO2", "space_group": "P6_3/mmc", "property": "effective masses", "method": {"name": "r²SCAN without spin–orbit coupling or phonons, as the bare bands' conductivity masses, averaged over each edge's carriers at 300 K", "program": "The DFT code and BoltzTraP2 26.3.1", "known_error": "We have no test on magnets, whose masses depend strongly on the functional."}, "notes": ["A carrier's mass is the harmonic mean over directions.", "The distance to the next band is the least at one k-point, among the states within 0.1 eV of the edge.", "The masses are averaged over magnetic domains.", "Spin–orbit coupling on its heavy atoms can change the masses markedly.", "The moments are held in their order, which a real crystal may have lost at 300 K. Another order, even of nearly the same energy, can halve or double a heavy mass.", "The remaining notes are on the crystal's structure and ground state.", "Nearly all the compounds of Fr from which the hull is built are copies of like elements' compounds, so a missing competing phase is likelier than usual.", "The gap in r²SCAN is typically 20 to 30% too narrow, by our tests.", "r²SCAN can choose the wrong magnetic order, or give one to a crystal that really has none."], "values": {"electron_mass_mₑ": 0.45, "electron_masses_by_direction_mₑ": {"in the ab plane": 0.37, "along c": 0.79}, "electron_density_of_states_mass_mₑ": 1.2, "effective_density_of_conduction_states_at_300_K_per_cm3": 3.1e+19, "distance_to_the_next_conduction_band_of_its_spin_eV": 0.0, "hole_mass_mₑ": 2.6, "hole_masses_by_direction_mₑ": {"in the ab plane": 5.1, "along c": 1.3}, "hole_density_of_states_mass_mₑ": 2.5, "effective_density_of_valence_states_at_300_K_per_cm3": 1e+20, "distance_to_the_next_valence_band_of_its_spin_eV": 0.06}, "structure": {"cell": {"a": 3.627, "c": 13.942}, "sites": [["Fr", "2c", "1/3", "2/3", 0.25], ["Gd", "2a", 0, 0, 0], ["O", "4f", "1/3", "2/3", 0.5808]], "relaxed_in": "r²SCAN", "starting_structure": "a guess, made by putting other elements into another crystal's structure, with its cell estimated from like compounds, by learned potentials and a fit to DFT's volumes"}, "ground_state": {"method": "r²SCAN", "program": "dft", "energy_above_hull_meV_per_atom": 6, "magnetic_order": "antiferromagnetic"}, "notes_on_the_results": {"notes": ["The magnetic cell is twice as large as the crystal's primitive cell. That folds the bands, so the next band can be the same one, brought from another wavevector."]}, "run_times": {"this_property": ["r²SCAN single point with band energies, 6 runs (16 atoms, 150 k-points, spin-polarised): from 90 s (bands at 42 k-points) to 3.5 min (bands at 247 k-points) on 16 vCPUs (Intel Xeon), summing to 14 min.", "BoltzTraP2, band interpolation and Boltzmann transport (16 atoms, 20 bands, 677 irreducible k-points): 23 s on 4 vCPUs (AMD EPYC).", "Together these used 3.8 vCPU-hours."]}}